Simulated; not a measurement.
{"property": "how strain changes a point defect's energies", "host": "orthorhombic Si2N2O", "formula": "Si2N2O", "defect": "a vacancy of Si", "symbol": "v_Si", "method": "Plane-wave PAW DFT, in a supercell of 160 sites with one k-point away from Γ, Gaussian smearing of 0.01 eV and no symmetry, at 0 K and without vibrations, dispersion or spin–orbit coupling. Each charge starts from its own lowest site, structure and spin, which a search of many sites, rebonded shapes and random moves had found in r²SCAN and HSE06, without strain and with an older build. HSE06 relaxed the atoms to 0.005 eV/Å without strain, and to 0.01 at each strain of the series. DD-r²SCAN and r²SCAN each moved the atoms again, without strain. Each method has its own lattice and elastic constants, and its cutoff's middle is 510 eV in HSE06, 570 eV in DD-r²SCAN and 570 eV in r²SCAN. DD-r²SCAN is a dielectric-dependent global hybrid on r²SCAN, whose 31.1% of exact exchange is the inverse of r²SCAN's optical permittivity. Each relaxed cell was searched for lower electronic states, with an open shell's net spin held. A strained one starts from the unstrained structure and magnetic order, so another form may come lower under strain. Dipoles come from the stress less the perfect supercell's, averaged over the defect's own symmetry. Charged formation energies have Kumagai and Oba's correction, with r²SCAN's static permittivity and its slope in the strain. Their dipoles take the band edge's own slope, in place of the program's estimated offset.", "known_error": "Against measurements, and as a share of their mean size, HSE06 missed the volumes of 12 dopants in Si, Ge, GaAs and diamond by 20% on average, the pressure shifts of 16 levels in Si, Ge, GaAs and InP by 19%, and the traceless dipoles of 6 defects in Si and diamond by 26%, with every clear sign right. Most of those levels' shifts are largely the band's own. No other host was checked, and so no oxide or nitride.", "definitions": "Strain and stress are positive in tension. The conventional cell's a lies along x and its b in the plane of x and y, and tensors are listed as xx, yy, zz, yz, xz and xy. The elastic dipole is minus the formation energy's slope in the strain, with the atoms' chemical potentials fixed. The relaxation volume is that energy's slope in the pressure, where 1 Å³ is 6.24 meV/GPa. It's the crystal's change of volume at a fixed number of sites. An atom's listed neighbours are only its nearest, and may leave out bonds that are over about a tenth longer. So these volumes and the series leave out the new site that a vacancy's atom may take elsewhere, which its formation volume and enthalpy would include. A charged defect's values depend on where its electrons go, and have the Fermi level tied to the valence band's top unless they name the conduction band. Where a strain splits either edge, dipoles and slopes take its mean, while the series takes the highest valence state and the lowest conduction one. Under biaxial strain the crystal is a film on the named plane with a free face, and under uniaxial stress a bar along the named direction with free sides, both by linear elasticity. The values hold only for the printed form and its copies under the host's symmetry. Any form on an unlike site or along an unlike bond wasn't strained, though it can lie close in energy and have slopes of the other sign.", "notes": ["At the charge +1: The search had doubts of its own about this state, such as a rearranged host or a poor fit to a point charge.", "By the search it can also take the charge -4, -3 and -2, at which it wasn't strained.", "All the methods share a supercell and k-point that needn't have the host's symmetry. Where an unpaired electron has nearly equal orbitals to choose from, that can pick one or turn the dipole."], "host_crystal": {"space_group": "Cmc2_1", "a_b_c_Å": {"HSE06": [8.887, 5.506, 4.857], "DD-r²SCAN": [8.832, 5.474, 4.829], "r²SCAN": [8.885, 5.501, 4.856]}, "volume_per_atom_Å3": {"HSE06": 11.88, "DD-r²SCAN": 11.67, "r²SCAN": 11.87}, "bulk_modulus_GPa": {"HSE06": 143, "DD-r²SCAN": 147, "r²SCAN": 134}, "elastic_constants_in_HSE06_GPa": {"C11": 337, "C12": 91, "C13": 59, "C22": 260, "C23": 39, "C33": 337, "C44": 143, "C55": 64, "C66": 80}, "band_gap_eV": {"HSE06": 6.59, "DD-r²SCAN": 8.2, "r²SCAN": 5.63}, "gap_under_pressure_meV_per_GPa": {"HSE06": 57.8, "DD-r²SCAN": 63.2, "r²SCAN": 66.4}, "dipole_to_add_per_unit_charge_for_the_conduction_band_in_HSE06_eV": [11.1, 5.8, 9.1, 0.0, 0.0, 0.0]}, "states": [{"charge": 1, "net_spin_μB": 1, "structure_in_HSE06": {"point_group_within_0.04_Å": "1", "in_words": "One N lies between the sites, with 2 N at 1.28 to 1.31 Å. A site of Si, which in the perfect crystal has 4 neighbours at a mean 1.70 Å, is empty, with 2 N at 1.63 to 1.68 Å and 1 O at 1.91 Å from its middle. A site of N, which in the perfect crystal has 3 neighbours at a mean 1.72 Å, is empty, with 2 Si at 1.52 to 1.54 Å from its middle. The host's other largest moves are N by 0.43 Å, O by 0.37 Å and O by 0.37 Å. The largest moments, in μB, are 0.75 on O.", "nearest_atoms_Å": ["N -0.51 -0.01 -0.72", "N -0.56 1.11 -1.35", "N -0.26 -1.15 -1.30", "Si 0.32 -1.32 2.02", "Si -0.77 0.93 2.01", "O 2.22 0.66 -0.87", "O 1.90 -1.55 1.65"]}, "Bader_charges_and_volumes_in_HSE06": "N +0.02 e and 10.5 Å³; the perfect host's N -2.39 e and 17.4 Å³; the perfect host's O -1.69 e and 17.7 Å³; the perfect host's Si +3.24 e and 3.0 Å³", "elastic_dipole_eV": {"HSE06": [-10.0, -24.1, 8.6, -4.7, 1.6, 5.8], "DD-r²SCAN": [-10.7, -25.4, 8.7, -4.9, 1.7, 6.0], "r²SCAN": [-10.3, -23.8, 8.8, -4.7, 1.6, 5.8]}, "relaxation_volume_Å3": {"HSE06": -10.7, "DD-r²SCAN": -11.5, "r²SCAN": -11.9}, "relaxation_volume_with_the_Fermi_level_at_the_conduction_band_Å3": {"HSE06": -1.5, "DD-r²SCAN": -1.3, "r²SCAN": -1.3}, "slopes_of_the_formation_energy": {"meV_per_%_of_biaxial_strain": {"(0 0 1)": {"HSE06": 366, "DD-r²SCAN": 384, "r²SCAN": 362}}, "meV_per_%_of_strain_under_uniaxial_stress": {"[1 0 0]": {"HSE06": 32, "DD-r²SCAN": 36, "r²SCAN": 42}}}}, {"charge": 0, "net_spin_μB": 0, "structure_in_HSE06": {"point_group_within_0.1_Å": "1", "in_words": "One N lies between the sites, with 2 N at 1.28 to 1.31 Å. A site of Si, which in the perfect crystal has 4 neighbours at a mean 1.70 Å, is empty, with 1 O at 1.64 Å and 2 N at 1.66 to 1.68 Å from its middle. A site of N, which in the perfect crystal has 3 neighbours at a mean 1.72 Å, is empty, with 2 Si at 1.52 Å from its middle. The host's other largest moves are N by 0.45 Å.", "nearest_atoms_Å": ["N -0.50 -0.01 -0.71", "N -0.58 1.10 -1.35", "N -0.29 -1.16 -1.31", "Si 0.33 -1.32 2.01", "Si -0.76 0.93 2.00", "O 2.00 0.46 -0.79"]}, "Bader_charges_and_volumes_in_HSE06": "N +0.04 e and 10.0 Å³", "elastic_dipole_eV": {"HSE06": [-6.7, -25.5, 9.2, -4.5, 1.2, 6.3], "DD-r²SCAN": [-7.2, -26.5, 9.5, -4.7, 1.3, 6.5], "r²SCAN": [-6.8, -24.4, 9.6, -4.4, 1.3, 6.5]}, "relaxation_volume_Å3": {"HSE06": -10.2, "DD-r²SCAN": -10.7, "r²SCAN": -10.8}, "slopes_of_the_formation_energy": {"meV_per_%_of_biaxial_strain": {"(0 0 1)": {"HSE06": 349, "DD-r²SCAN": 362, "r²SCAN": 336}}, "meV_per_%_of_strain_under_uniaxial_stress": {"[1 0 0]": {"HSE06": -4, "DD-r²SCAN": -1, "r²SCAN": 6}}}}], "levels": [{"transition": "(+1/0)", "above_the_valence_band_eV": {"HSE06": 1.23, "DD-r²SCAN": 2.18, "r²SCAN": 0.61}, "growth_of_its_distance_from_the_valence_band_meV_per_GPa": {"HSE06": 3, "DD-r²SCAN": 5, "r²SCAN": 7}, "growth_of_its_distance_from_the_conduction_band_meV_per_GPa": {"HSE06": 55, "DD-r²SCAN": 58, "r²SCAN": 60}}], "agreement_of_the_methods": "Each of the defect's volumes and slopes has 3 methods. Of the 8 that aren't close to zero, they agree on every sign, and their range is a median 9% of the largest size. They agree on the order of the charges' volumes.", "series_in_HSE06": {"hydrostatic_pressure": {"volume_change_%": [-1.5, 0.0, 1.5], "pressure_GPa": [2.08, 0.0, -2.21], "band_gap_eV": [6.716, 6.587, 6.467], "charge_+1": {"change_in_formation_energy_meV": [-146, 0, 136], "the_same_at_the_conduction_band_meV": [-18, 0, 16], "mean_distance_from_an_empty_site_of_Si_to_its_neighbours_less_any_that_has_left_its_site_Å": [1.729, 1.742, 1.756]}, "charge_0": {"change_in_formation_energy_meV": [-136, 0, 137], "mean_distance_from_an_empty_site_of_Si_to_its_neighbours_less_any_that_has_left_its_site_Å": [1.647, 1.659, 1.671]}, "(+1/0)_above_the_valence_band_eV": [1.238, 1.228, 1.228]}, "biaxial_strain_on_(0 0 1)": {"strain_%": [-2.0, -1.0, 0.0, 1.0, 2.0], "stress_GPa": [-6.86, -3.59, 0.0, 3.87, 7.85], "volume_change_per_unit_strain": 1.71, "band_gap_eV": [6.892, 6.735, 6.587, 6.447, 6.306], "rise_of_the_valence_top_beyond_its_mean_slope_meV": [-27, -7, 0, -6, -22], "charge_+1": {"change_in_formation_energy_meV": [-775, -379, 0, 343, 634], "the_same_at_the_conduction_band_meV": [-471, -232, 0, 202, 353], "mean_distance_from_an_empty_site_of_Si_to_its_neighbours_less_any_that_has_left_its_site_Å": [1.711, 1.725, 1.742, 1.763, 1.788]}, "charge_0": {"change_in_formation_energy_meV": [-695, -351, 0, 339, 645], "mean_distance_from_an_empty_site_of_Si_to_its_neighbours_less_any_that_has_left_its_site_Å": [1.625, 1.64, 1.659, 1.68, 1.704]}, "(+1/0)_above_the_valence_band_eV": [1.309, 1.256, 1.228, 1.224, 1.239]}, "uniaxial_stress_along_[1 0 0]": {"strain_%": [-1.0, 0.0, 1.0], "stress_GPa": [-2.97, 0.0, 3.0], "volume_change_per_unit_strain": 0.53, "band_gap_eV": [6.659, 6.587, 6.501], "charge_+1": {"change_in_formation_energy_meV": [-39, 0, 23], "the_same_at_the_conduction_band_meV": [33, 0, -63], "mean_distance_from_an_empty_site_of_Si_to_its_neighbours_less_any_that_has_left_its_site_Å": [1.726, 1.742, 1.759]}, "charge_0": {"change_in_formation_energy_meV": [-2, 0, -11], "mean_distance_from_an_empty_site_of_Si_to_its_neighbours_less_any_that_has_left_its_site_Å": [1.642, 1.659, 1.676]}, "(+1/0)_above_the_valence_band_eV": [1.265, 1.228, 1.194]}}, "run_times": ["HSE06 relaxation and search for lower states of the perfect supercell, in the DFT code (160 atoms): 24 s on one H200.", "HSE06 relaxation and search for lower states, in the DFT code, 2 runs (159 atoms): 1,195 to 2,183 s each on 8 vCPUs (Intel Xeon).", "HSE06 relaxations and searches for lower states under strain of the perfect supercell, in the DFT code, 3 runs (160 atoms): 44 to 80 s each on one H200.", "HSE06 relaxations and searches for lower states under strain, in the DFT code, 2 runs (159 atoms): 12,263 to 29,229 s each on 8 vCPUs (Intel Xeon).", "DD-r²SCAN relaxation and search for lower states of the perfect supercell, in the DFT code (160 atoms): 47 s on one H200.", "DD-r²SCAN relaxation and search for lower states, in the DFT code, 2 runs (159 atoms): 37 to 58 s each on one H100.", "r²SCAN relaxation and search for lower states of the perfect supercell, in the DFT code (160 atoms): 101 s on 8 vCPUs (AMD EPYC).", "r²SCAN relaxation and search for lower states, in the DFT code, 2 runs (159 atoms): 122 to 232 s each on 8 vCPUs (AMD EPYC)."]}